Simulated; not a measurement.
{"formula": "Au2Ga2Al", "space_group": "P6_3/mmc", "property": "Bader charges", "method": {"name": "r²SCAN, with Bader's analysis of the density", "program": "our DFT code", "known_error": "In our tests on over 100 crystals, our DFT code's and VASP's mean charges of an element differed by 0.01 e in the median, and by about 0.3 e at most, in perchlorates, where our DFT code's match a calculation with all the electrons."}, "notes": ["A Bader charge is not an oxidation state: in a salt it's usually smaller, and in an alloy it also counts how the atoms share the space.", "Our own script averages the atoms' charges, and gives any maximum of the density on a bond between two like atoms of a non-metal or metalloid to those atoms.", "Electrons between the atoms, as in an electride, count as an atom's unless the density has a maximum there.", "The values leave out spin–orbit coupling."], "values": {"mean_charges_e": {"Au": -1.43, "Ga": 0.56, "Al": 1.73}, "mean_basin_volumes_Å3": {"Au": 26.4, "Ga": 15.4, "Al": 9.1}}, "structure": {"cell": {"a": 4.069, "c": 12.923}, "sites": [["Au", "4f", "1/3", "2/3", 0.1445], ["Ga", "4f", "1/3", "2/3", 0.5601], ["Al", "2b", 0, 0, 0.25]], "relaxed_in": "r²SCAN", "starting_structure": "a guess, made by putting other elements into another crystal's structure, and relaxing or resizing it with learned potentials"}, "ground_state": {"method": "r²SCAN", "program": "our DFT code", "energy_above_hull_meV_per_atom": 23, "magnetic_order": "none"}, "run_times": {"this_property": ["Our DFT code, r²SCAN single point with Bader charges (10 atoms, 576 k-points): 24 s on 4 vCPUs (AMD EPYC)."]}}